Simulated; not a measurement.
{"material": "Pm-3m TaIr₃(100) on P-43m Cu₃TaS₄(100)", "family": "metals on semiconductors and insulators", "design": {"substrate": "Cu3TaS4", "film": "TaIr3", "fit": 1}, "method": "One abrupt interface between two stoichiometric slabs in vacuum, at 0 K, with the film strained to the substrate. Indices are on the axes of each space group's standard setting. Each crystal was relaxed beforehand in r²SCAN+rVV10 in VASP. The learned potential PET-MAD ranked its faces and endings, and with D3 chose the arrangement, and but for magnetic metals and some other magnets set the film's thinning and inner displacements and each slab's far face, which DFT holds as they are. r²SCAN+rVV10 in our DFT code (PAW, 480 eV, dipole correction) relaxed up to 6 Å on each side of the interface, and the same atoms of each slab alone, for up to three pairs of endings. The values are those of the pair with the highest work of separation less the cost of its two cuts, which is the potential's less what the bare slabs gain in DFT. That pair's bare substrate is then looked up in a table, made once beforehand, of the slabs that this library's calculations relaxed for the same cut of that face. The lowest in the same cell and on the same k-mesh is taken, unless one on another mesh, or in a smaller cell that tiles this one, is clearly lower. Any with more paired anions is passed over. The table's slab is run as it stands, in this cell and on this k-mesh, and here it's 0.26 J/m² lower than the search's own. So the work of separation, the substrate's bare levels and the dipole are that slab's. The bare film is the search's own, and may not be its lowest. The field that carries the joined cell's band edges to the interface is still fitted with the search's own slab. Band edges are those of the unstrained bulk crystals in HSE06, plus any spin–orbit shift, lined up by the atoms' potentials in each slab's middle, and followed to the interface along any field there. The spin–orbit shifts of Cu₃TaS₄ are from r²SCAN in VASP.", "check_against_measurements": {"summary": "The barriers were compared with published measurements on 249 pairs, whatever face was measured and with a pair's two barriers related by its measured gap, and were 0.45 eV off for electrons and 0.53 for holes (root mean square), with the largest misses on wide gaps. Their differences between two substrates under one metal beat predicting none, though for electrons only narrowly without the gaps of over 5 eV, but those between two metals on one substrate didn't: they were 0.44 eV off against 0.38, though 70% of those measured at 0.2 eV or more had the right sign. The works were compared with those of 62 pairs, mostly from liquid drops on ceramics or glass and then raised by 28% (the median by which the solid metals' calculated surface energies exceed their liquids' measured surface tensions), and were 0.76 J/m² too high on average, most of all on nitrides, SiC and diamond, and their differences were worse than predicting none (1.04 against 0.54 J/m²). The dipole is unchecked. Where two metals' barriers were calculated to differ by 0.65 eV or more, the measured difference was typically a third of that, so a ranking of metals is the calculation's, and may not hold in real contacts. The 25 electron barriers that were calculated at 0.6 eV or less, with 1.5 eV or more for holes, were 0.5 eV too low on average. About a fifth of the library was added after this comparison: most of its magnets, ordered alloys and semimetals, every crystal of over 24 atoms, and those with Pr, Nd or a noble gas. Eleven electron barriers with those metals, seven of them Cr's, were then 0.77 eV off, or 0.43 without Cr on BN, which was 2.2 eV too low. Three more were stopped unfinished.", "properties": {"electron barrier": {"bar": "missed, with an error in a change of substrate of 0.63 eV, against a bar of 0.40 and 1.31 for predicting no change", "least_change_taken_as_resolved": "0.65 eV"}, "hole barrier": {"bar": "missed, with an error in a change of substrate of 0.80 eV, against a bar of 0.40 and 1.71 for predicting no change", "least_change_taken_as_resolved": "0.8 eV"}}, "failed": {"a barrier's change between two metals on one substrate": "an error of 0.44 eV, against a bar of 0.40 and 0.38 for predicting no change", "work of separation": "an error in a change of 1.04 J/m², against a bar of 0.45 and 0.54 for predicting no change"}}, "known_limit": "Against measurements of liquid metals on crystals with a gap, this method's works of separation did worse than predicting no change. They are those of ideal, clean faces, and can be many times the measured ones, above all on diamond, SiC and nitrides.", "warnings": ["Nothing tests how far the two crystals would react in time, or whether this interface could be grown. Other faces, endings or oxygen contents can give very different values."], "caution": "Some of these results are doubtful; see the notes after them.", "substrate": {"formula": "Cu3TaS4", "space_group": "P-43m", "lattice_lengths_A": [5.448, 5.448, 5.448], "face": "(100)", "cells_in_the_ending": 2, "outer_planes_before_relaxing": "Cu, S₄ at 1.4 Å, Cu₄Ta₂ at 2.7 Å", "on_the_relaxed_bare_face": "each element's outermost atom lies at a depth of 0.0 Å for S, 1.3 Å for Ta and 1.3 Å for Cu", "hse06_gap_eV": 2.85, "r2scan_rvv10_gap_without_spin_orbit_coupling_eV": 2.06, "spin_orbit_coupling_included": true, "bare_ionisation_energy_eV": 6.71, "bare_electron_affinity_eV": 3.87}, "film": {"formula": "TaIr3", "space_group": "Pm-3m", "lattice_lengths_A": [3.886, 3.886, 3.886], "face": "(100)", "cells_in_the_ending": 1, "outer_planes_before_relaxing": "Ir₂, TaIr at 1.9 Å", "on_the_relaxed_bare_face": "each element's outermost atom lies at a depth of 0.0 Å for Ir and 1.8 Å for Ta", "note": "The lattice lengths are the unstrained crystal's, and the bare levels the strained film's.", "bare_work_function_eV": 5.02}, "fit": "4 cells of TaIr₃(100) on 2 of Cu₃TaS₄(100), with [001] along [011], in 59.4 Å² and 112 atoms; the film is strained by −0.9% and −0.9% in the plane and +0.8% along its normal", "values": {"electron_barrier_eV": 1.2, "hole_barrier_eV": 1.65, "work_of_separation_J_per_m2": 1.52, "shortest_distance_across_A": 2.37, "interface_dipole_eV": -0.05}, "standard_errors": {}, "definitions": {"electron_barrier_eV": "The substrate's conduction edge less the Fermi level.", "hole_barrier_eV": "The Fermi level less the substrate's valence edge.", "work_of_separation_J_per_m2": "The energy to part the interface into two relaxed slabs, with the film still strained.", "shortest_distance_across_A": "The shortest distance between an atom of the substrate and one of the film.", "interface_dipole_eV": "How far joining raises the film's levels against the substrate's, from where a common vacuum level puts them."}, "search": ["the learned potential PET-MAD, with D3's dispersion, relaxed 32 placings of 2 pairs of endings, and has a work of separation of 1.87 J/m² for this one, against its own bare slabs", "Cu₃TaS₄(100) is made neutral by a partly filled outer plane, and ends, before relaxing and in 2 cells of its face, in Cu, S₄ at 1.4 Å, Cu₄Ta₂ at 2.7 Å", "TaIr₃ ends, before relaxing and in one cell of its face, in Ir₂, TaIr at 1.9 Å"], "other_endings": ["with TaIr₃ ending in TaIr, Ir₂ at 1.9 Å, the search's own cells rank 0.07 J/m² behind in the same DFT, and that pair was taken no further"], "bonding": "shortest distance across 2.37 Å (Ir–S, the film's atom first); contacts within 1.17 times their covalent radii and 0.7 Å of both atoms' shortest: Ir–S 6.7 per nm² at 2.37–2.58 Å, Ir–Cu 6.7 per nm² at 2.45–2.48 Å", "structure": {"cell_A": [[5.448, 5.448, 0.0], [-5.448, 5.448, 0.0], [0.0, 0.0, 46.08]], "symbols": "Cu S S S S Cu Cu Ta Cu Cu Ta S S S S Cu Cu S S S S Cu Cu Ta Cu Cu Ta S S S S Cu Cu S S S S Cu Cu Ta Cu Cu Ta S S S S Cu Cu S S S S Cu Cu Ta Cu Cu Ta S S S S Cu Ta Ir Ir Ir Ta Ir Ir Ir Ta Ir Ir Ir Ta Ir Ir Ir Ta Ir Ir Ir Ta Ir Ir Ir Ta Ir Ir Ir Ta Ir Ir Ir Ta Ir Ir Ir Ta Ir Ir Ir Ta Ir Ir Ir Ta Ir Ir Ir", "substrate_atoms": 64, "positions_from_the_learned_potential_A": [[2.72, 2.73, 6.95], [-1.38, 9.51, 8.11], [1.38, 1.38, 8.11], [-1.34, 4.11, 8.1], [1.34, 6.79, 8.1], [0.0, 8.09, 9.44], [2.64, 5.45, 9.44], [-2.72, 8.17, 9.48], [0.0, 2.8, 9.44], [-2.65, 5.45, 9.44], [-2.72, 2.72, 9.29], [1.39, 4.05, 10.8], [-1.4, 6.84, 10.8], [1.41, 9.48, 10.68], [4.03, 6.86, 10.68], [2.72, 2.72, 12.17], [2.72, 8.17, 12.09], [4.06, 4.06, 13.52], [1.39, 1.39, 13.52], [-1.39, 4.06, 13.52], [1.39, 6.84, 13.52], [-0.0, 8.17, 14.85], [2.72, 5.45, 14.85], [-2.72, 8.17, 14.85], [0.0, 2.72, 14.85], [-2.72, 5.45, 14.85], [-2.72, 2.72, 14.85], [1.39, 4.06, 16.18], [-1.39, 6.84, 16.18], [-4.06, 4.06, 16.18], [-1.39, 1.39, 16.18], [-2.72, 8.17, 17.57], [-2.72, 2.72, 17.57], [4.06, 4.06, 18.96], [1.39, 1.39, 18.96], [-1.39, 4.06, 18.96], [1.39, 6.84, 18.96], [-0.0, 8.17, 20.3], [2.72, 5.45, 20.3], [-2.72, 8.17, 20.3], [0.0, 2.72, 20.3], [-2.72, 5.45, 20.3], [-2.72, 2.72, 20.3], [1.39, 4.06, 21.63], [-1.39, 6.84, 21.63], [-4.06, 4.06, 21.63], [-1.39, 1.39, 21.63], [-2.72, 8.17, 23.08], [-2.72, 2.73, 22.96], [-1.45, 9.45, 24.53], [-3.99, 6.89, 24.54], [-1.36, 4.08, 24.31], [1.37, 6.82, 24.31], [0.01, 8.1, 25.7], [2.63, 5.45, 25.69], [-2.72, 8.17, 25.99], [0.01, 2.81, 25.7], [-2.62, 5.45, 25.7], [-2.72, 2.72, 25.58], [1.27, 4.18, 27.09], [-1.26, 6.72, 27.09], [-4.1, 4.11, 26.93], [4.12, 6.78, 26.92], [-2.71, 2.71, 28.03], [0.02, 2.72, 39.13], [-2.71, 8.16, 39.13], [1.38, 4.08, 37.23], [-4.07, 6.8, 37.23], [0.02, 2.72, 35.22], [-2.71, 8.16, 35.26], [1.38, 4.07, 33.32], [-4.07, 6.8, 33.32], [0.02, 2.71, 31.28], [-2.71, 8.16, 31.34], [1.38, 4.08, 29.43], [-4.06, 6.8, 29.49], [2.74, 5.44, 39.13], [-5.43, 5.44, 39.13], [-1.35, 1.35, 37.23], [-1.34, 9.52, 37.23], [2.74, 5.44, 35.22], [-5.43, 5.44, 35.26], [-1.35, 1.36, 33.31], [-1.34, 9.53, 33.32], [2.74, 5.43, 31.28], [-5.43, 5.44, 31.35], [-1.29, 1.3, 29.42], [-1.35, 9.51, 29.49], [-2.71, 5.44, 39.13], [0.02, 5.44, 39.13], [-1.35, 6.8, 37.23], [-1.34, 4.08, 37.23], [-2.71, 5.44, 35.22], [0.02, 5.44, 35.26], [-1.35, 6.8, 33.32], [-1.35, 4.07, 33.32], [-2.71, 5.44, 31.28], [0.02, 5.43, 31.36], [-1.34, 6.79, 29.43], [-1.31, 4.11, 29.52], [0.02, 8.16, 39.13], [-2.71, 2.71, 39.13], [-4.07, 4.08, 37.23], [1.38, 6.8, 37.23], [0.02, 8.16, 35.22], [-2.71, 2.71, 35.26], [-4.07, 4.07, 33.31], [1.38, 6.8, 33.32], [0.01, 8.17, 31.28], [-2.71, 2.71, 31.32], [-4.12, 4.12, 29.42], [1.34, 6.76, 29.52]], "relaxed_positions_A": [[2.72, 2.73, 6.95], [-1.38, 9.51, 8.11], [1.38, 1.38, 8.11], [-1.34, 4.11, 8.1], [1.34, 6.79, 8.1], [0.0, 8.09, 9.44], [2.64, 5.45, 9.44], [-2.72, 8.17, 9.48], [0.0, 2.8, 9.44], [-2.65, 5.45, 9.44], [-2.72, 2.72, 9.29], [1.39, 4.05, 10.8], [-1.4, 6.84, 10.8], [1.41, 9.48, 10.68], [4.03, 6.86, 10.68], [2.72, 2.72, 12.17], [2.72, 8.17, 12.09], [4.06, 4.06, 13.52], [1.39, 1.39, 13.52], [-1.39, 4.06, 13.52], [1.39, 6.84, 13.52], [0.0, 8.17, 14.85], [2.72, 5.45, 14.85], [-2.72, 8.17, 14.85], [0.0, 2.72, 14.85], [-2.72, 5.45, 14.85], [-2.72, 2.72, 14.85], [1.39, 4.06, 16.18], [-1.39, 6.84, 16.18], [-4.06, 4.06, 16.18], [-1.39, 1.39, 16.18], [-2.72, 8.17, 17.57], [-2.72, 2.72, 17.57], [4.06, 4.06, 18.96], [1.39, 1.39, 18.96], [-1.39, 4.06, 18.96], [1.39, 6.84, 18.96], [0.0, 8.17, 20.3], [2.72, 5.45, 20.3], [-2.72, 8.17, 20.3], [0.0, 2.72, 20.3], [-2.72, 5.45, 20.3], [-2.72, 2.72, 20.3], [1.39, 4.06, 21.63], [-1.39, 6.84, 21.63], [-4.06, 4.06, 21.63], [-1.39, 1.39, 21.63], [-2.72, 8.17, 23.11], [-2.72, 2.73, 22.94], [-1.45, 9.44, 24.55], [-3.99, 6.9, 24.55], [-1.35, 4.09, 24.28], [1.36, 6.8, 24.28], [0.01, 8.07, 25.69], [2.63, 5.45, 25.68], [-2.72, 8.17, 26.04], [0.01, 2.82, 25.68], [-2.61, 5.45, 25.69], [-2.72, 2.72, 25.55], [1.24, 4.21, 27.07], [-1.22, 6.68, 27.07], [-4.09, 4.1, 26.89], [4.11, 6.79, 26.88], [-2.71, 2.71, 28.02], [0.02, 2.71, 39.16], [-2.71, 8.16, 39.15], [1.38, 4.07, 37.25], [-4.07, 6.8, 37.26], [0.02, 2.71, 35.24], [-2.71, 8.16, 35.29], [1.38, 4.08, 33.34], [-4.07, 6.8, 33.34], [0.02, 2.71, 31.29], [-2.71, 8.16, 31.37], [1.39, 4.06, 29.43], [-4.08, 6.79, 29.5], [2.74, 5.44, 39.16], [-5.43, 5.44, 39.15], [-1.35, 1.35, 37.25], [-1.34, 9.52, 37.26], [2.74, 5.44, 35.24], [-5.43, 5.44, 35.29], [-1.35, 1.35, 33.34], [-1.35, 9.52, 33.34], [2.74, 5.43, 31.29], [-5.43, 5.44, 31.39], [-1.31, 1.31, 29.47], [-1.34, 9.53, 29.5], [-2.7, 5.44, 39.16], [0.02, 5.44, 39.15], [-1.35, 6.8, 37.25], [-1.34, 4.07, 37.26], [-2.71, 5.44, 35.24], [0.02, 5.44, 35.29], [-1.34, 6.8, 33.34], [-1.35, 4.07, 33.34], [-2.71, 5.44, 31.29], [0.02, 5.44, 31.41], [-1.35, 6.81, 29.44], [-1.31, 4.11, 29.53], [0.02, 8.16, 39.16], [-2.71, 2.71, 39.15], [-4.07, 4.07, 37.25], [1.38, 6.8, 37.26], [0.02, 8.16, 35.24], [-2.71, 2.71, 35.29], [-4.07, 4.07, 33.34], [1.38, 6.8, 33.34], [0.01, 8.16, 31.29], [-2.71, 2.71, 31.37], [-4.11, 4.11, 29.47], [1.35, 6.77, 29.53]], "largest_force_eV_per_A": 0.029}, "notes_on_the_results": {"warnings": ["Cu₃TaS₄'s bare levels, and so the dipole, are those of its partly filled plane, and may be far from a real surface's. So may the line-up, where the crystals hardly bond.", "Alone, the slab of Cu₃TaS₄ has rearranged, moving an atom of Cu by 3.9 Å. Its bare levels are that slab's, and the work is measured against it.", "The method joins the film to the table's slab again only where under 0.5 J/m² of work is left, so this joined cell is the search's own, and may not be the lowest. A lower one would have a higher work, and could have another line-up and dipole.", "The comparison with measurements had each search's own bare slabs and joined cell, so it doesn't test a work that is found this way."]}, "run_times": ["structure search with the learned potential PET-MAD and D3 (112 atoms): 295 s on 16 vCPUs (AMD EPYC).", "r²SCAN+rVV10 potentials and edges of a bulk crystal in our DFT code (8 atoms): 9 s on 16 vCPUs (AMD EPYC).", "HSE06 band edges of a bulk crystal in our DFT code (8 atoms): 15 s on 16 vCPUs (AMD EPYC).", "r²SCAN+rVV10 relaxation of a slab in our DFT code, 5 runs (48 to 112 atoms): 44 to 461 s each on 16 vCPUs (AMD EPYC, Intel Xeon).", "r²SCAN+rVV10 single point of a slab in our DFT code, 5 runs (48 to 112 atoms): 43 to 336 s each on 16 vCPUs (AMD EPYC, Intel Xeon).", "r²SCAN+rVV10 single point of the table's slab in our DFT code (64 atoms): 142 s on 16 vCPUs (Intel Xeon).", "HSE06 band edges of Cu₃TaS₄, at listed points and over the zone, in our DFT code (8 atoms): 20 s on 16 vCPUs (AMD EPYC)."]}